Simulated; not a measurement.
{"formula": "Sc5Sn2As", "space_group": "I4/mcm", "property": "a calculation that gave no result", "of": {"calculation": "magnetocrystalline anisotropy", "settings": {"functional": "r2SCAN", "self-consistent": false}}, "method": {"name": "magnetocrystalline anisotropy, for the crystal as relaxed in r²SCAN", "program": "dft"}, "notes": ["The remaining notes are on the crystal's structure and ground state.", "r²SCAN can give a metal moments that are too large, or that the real one lacks, and can choose the wrong order."], "caution": "The crystal's structure or ground state is in some doubt; see the notes after the results.", "structure": {"cell": {"a": 7.489, "c": 12.755}, "sites": [["Sc", "4c", 0, 0, 0], ["Sc", "16l", 0.1594, 0.6594, 0.1561], ["Sn", "8h", 0.358, 0.858, 0], ["As", "4a", 0, 0, 0.25]], "relaxed_in": "r²SCAN", "starting_structure": "a guess, made by putting other elements into a known structure and scaling its cell"}, "ground_state": {"method": "r²SCAN", "program": "dft", "energy_above_hull_meV_per_atom": 182, "magnetic_order": "ferromagnetic", "kind_of_order_is_decided_in_this_method": false}, "notes_on_the_results": {"notes": ["The anisotropy is not settled, since the spins' response to spin–orbit coupling could not be solved.", "The remaining notes are on the crystal's structure and ground state.", "The magnetic order is undecided, since the lowest states are too close to rank with confidence."]}, "run_times": {"this_calculation": ["r²SCAN single point with force-theorem magnetic anisotropy, stopped by an error (16 atoms, 5×5×5 k-mesh, spin-polarised): 75 s on 16 vCPUs (Intel Xeon)."]}}